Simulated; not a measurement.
{"formula": "FrLaS2", "space_group": "R-3m", "property": "effective masses", "method": {"name": "r²SCAN+rVV10 without spin–orbit coupling or phonons, as the bare bands' conductivity masses, averaged over each edge's carriers at 300 K", "program": "The DFT code and BoltzTraP2 26.3.1", "known_error": "In our tests against HSE06 with spin–orbit coupling, r²SCAN's mean masses were 8% off for the electrons of 12 semiconductors and 13% off for the holes of nine, which were mostly too light."}, "notes": ["A carrier's mass is the harmonic mean over directions.", "The distance to the next band is the least at one k-point, among the states within 0.1 eV of the edge.", "Spin–orbit coupling on its heavy atoms can change the masses markedly.", "Coordinates of k are in the reciprocal axes of the conventional cell.", "The remaining notes are on the crystal's structure and ground state.", "Nearly all the compounds of Fr from which the hull is built are copies of like elements' compounds, so a missing competing phase is likelier than usual.", "The gap in r²SCAN+rVV10 is typically 20 to 30% too narrow, by our tests."], "caution": "Some of these results are doubtful; see the notes after them.", "structure": {"cell": {"a": 4.32, "c": 24.57}, "sites": [["Fr", "3a", 0, 0, 0], ["La", "3b", 0, 0, 0.5], ["S", "6c", 0, 0, 0.2282]], "relaxed_in": "r²SCAN+rVV10", "starting_structure": "a guess, made by putting other elements into another crystal's structure, with its cell estimated from like compounds, by learned potentials and a fit to DFT's volumes"}, "values": {"electron_mass_mₑ": 0.56, "electron_masses_by_direction_mₑ": {"in the ab plane": 0.54, "along c": 0.6}, "electron_density_of_states_mass_mₑ": 1.3, "effective_density_of_conduction_states_at_300_K_per_cm3": 3.8e+19, "conduction_bottom_at": "zone-boundary point k = (0, 0.5, 1)", "distance_to_the_next_conduction_band_eV": 1.36, "hole_mass_mₑ": 1.4, "hole_masses_by_direction_mₑ": {"in the ab plane": 1.4, "along c": 1.5}, "hole_density_of_states_mass_mₑ": 4.8, "effective_density_of_valence_states_at_300_K_per_cm3": 2.7e+20, "valence_top_at": "near k = (0.25, 0.02, 0.9)", "distance_to_the_next_valence_band_eV": 0.0}, "ground_state": {"method": "r²SCAN+rVV10", "program": "dft", "energy_above_hull_meV_per_atom": 0, "magnetic_order": "none"}, "notes_on_the_results": {"notes": ["With spin–orbit coupling the valence top is at Γ, so the holes' masses may differ from these."]}, "run_times": {"this_property": ["r²SCAN+rVV10 single point with band energies, 5 runs (4 atoms, 81 k-points): from 12 s (bands at 1 k-point) to 33 s (bands at 262 k-points) on 4 vCPUs (Intel Xeon), summing to 1.8 min.", "r²SCAN+rVV10 single point with band energies, 2 runs (4 atoms, 81 k-points, bands at 320 k-points): 9 to 15 s each on 16 vCPUs (Intel Xeon).", "BoltzTraP2, band interpolation and Boltzmann transport (4 atoms, 4 bands, 655 irreducible k-points): 28 s on 4 vCPUs (AMD EPYC).", "Together these used 15 vCPU-minutes."]}}